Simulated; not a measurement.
{"material": "P4₂/nmc HfO₂(101) on R-3m KTbS₂(0001)", "family": "junctions of semiconductors and insulators", "design": {"substrate": "KTbS2", "film": "HfO2 P4_2/nmc", "fit": 1}, "method": "One abrupt interface between two stoichiometric slabs in vacuum, at 0 K, with the film strained to the substrate. Indices are on the axes of each space group's standard setting. Each crystal was relaxed beforehand in r²SCAN+rVV10 in VASP. The learned potential PET-MAD ranked its faces and endings, and with D3 chose the arrangement, and but for magnetic metals and some other magnets set the film's thinning and inner displacements and each slab's far face, which DFT holds as they are. r²SCAN+rVV10 in our DFT code (PAW, 480 eV, dipole correction) relaxed up to 6 Å on each side of the interface, and the same atoms of each slab alone, for up to three pairs of endings. The values are those of the pair with the highest work of separation less the cost of its two cuts, which is the potential's less what the bare slabs gain in DFT. Band edges are those of the unstrained bulk crystals in HSE06, plus any spin–orbit shift from r²SCAN in VASP, lined up by the atoms' potentials in each slab's middle, and followed to the interface along any field there.", "check_against_measurements": {"summary": "The valence offsets were compared with published measurements on 103 pairs, whatever face was measured, and the conduction offsets on 40, many of them derived from measured gaps. They were 0.91 and 0.93 eV off (root mean square). Half of the valence offsets were within 0.38 eV, but 19 missed by over 1 eV, and the worst by 3.9 eV. Sorted afterwards, those with a face that is said to be made neutral by a partly filled plane, or with a warning of a field, did no better than predicting no change, and those with a gap of over 6 eV were about 1.2 eV off. The work and the dipole are unchecked. About a fifth of the library was added after this comparison: most of its magnets, ordered alloys and semimetals, every crystal of over 24 atoms, and those with Pr, Nd or a noble gas.", "properties": {"valence offset": {"bar": "missed, with a mean error in a change of 0.92 eV, against a bar of 0.35 and 1.76 for predicting no change", "least_change_taken_as_resolved": "0.95 eV"}, "conduction offset": {"bar": "missed, with a mean error in a change of 0.70 eV, against a bar of 0.35 and 1.42 for predicting no change", "least_change_taken_as_resolved": "0.95 eV"}}}, "known_limit": "Where our DFT code holds a lanthanide's 4f shell in the core, it uses pslibrary's PAW files with an added f projector. That projector was set by agreement with VASP, so a repeat in VASP isn't wholly independent.", "warnings": ["The 4f electrons of Tb are held in the core, as for a trivalent atom, by pslibrary's PAW files with an added f projector that was set by agreement with VASP.", "Nothing tests how far the two crystals would react in time, or whether this interface could be grown. Other faces, endings or oxygen contents can give very different values."], "caution": "Some of these results are doubtful; see the notes after them.", "substrate": {"formula": "KTbS2", "space_group": "R-3m", "lattice_lengths_A": [4.038, 4.038, 21.829], "face": "(0001)", "cells_in_the_ending": 2, "outer_planes_before_relaxing": "K, S₂ at 2.1 Å", "on_the_relaxed_bare_face": "each element's outermost atom lies at a depth of 0.0 Å for K, 1.8 Å for S and 3.3 Å for Tb", "hse06_gap_eV": 3.14, "r2scan_rvv10_gap_without_spin_orbit_coupling_eV": 2.6, "spin_orbit_coupling_included": true, "bare_ionisation_energy_eV": 2.39, "bare_electron_affinity_eV": -0.75}, "film": {"formula": "HfO2", "space_group": "P4_2/nmc", "lattice_lengths_A": [3.564, 3.564, 5.152], "face": "(101)", "cells_in_the_ending": 1, "outer_planes_before_relaxing": "O₂, Hf₂ at 0.9 Å, O₂ at 1.6 Å, O₂ at 3.1 Å", "on_the_relaxed_bare_face": "each element's outermost atom lies at a depth of 0.0 Å for O and 0.7 Å for Hf", "note": "The lattice lengths are the unstrained crystal's, and the bare levels the strained film's.", "hse06_gap_eV": 6.3, "r2scan_rvv10_gap_without_spin_orbit_coupling_eV": 5.16, "spin_orbit_coupling_included": true, "bare_ionisation_energy_eV": 8.3, "bare_electron_affinity_eV": 2.0}, "fit": "4 cells of HfO₂(101) on 6 of KTbS₂(0001), with [1-1-1] along [1-100], in 84.7 Å² and 240 atoms; the film is strained by −1.9% and −3.3% in the plane and +4.9% along its normal", "values": {"valence_offset_eV": -5.36, "conduction_offset_eV": -2.2, "work_of_separation_J_per_m2": 0.23, "shortest_distance_across_A": 2.86, "interface_dipole_eV": 0.55, "alignment": "staggered (type II), with the lower conduction edge in HfO₂ and the higher valence edge in KTbS₂"}, "standard_errors": {}, "definitions": {"valence_offset_eV": "The film's valence edge less the substrate's.", "conduction_offset_eV": "The film's conduction edge less the substrate's.", "work_of_separation_J_per_m2": "The energy to part the interface into two relaxed slabs, with the film still strained.", "shortest_distance_across_A": "The shortest distance between an atom of the substrate and one of the film.", "interface_dipole_eV": "How far joining raises the film's levels against the substrate's, from where a common vacuum level puts them."}, "search": ["the learned potential PET-MAD, with D3's dispersion, relaxed 32 placings, and has a work of separation of 0.56 J/m² for this one", "KTbS₂(0001) is made neutral by a partly filled outer plane, and ends, before relaxing and in 2 cells of its face, in K, S₂ at 2.1 Å", "HfO₂ ends, before relaxing and in one cell of its face, in O₂, Hf₂ at 0.9 Å, O₂ at 1.6 Å, O₂ at 3.1 Å", "the potential has no spin, and was given Y in place of Tb"], "other_endings": [], "bonding": "shortest distance across 2.86 Å (O–K, the film's atom first); contacts within 1.17 times their covalent radii and 0.7 Å of both atoms' shortest: O–K 3.5 per nm² at 2.86–2.99 Å", "structure": {"cell_A": [[-6.057, -3.497, 0.0], [6.057, -10.492, 0.0], [0.0, 0.0, 57.6]], "symbols": "K S S Tb Tb S S K K S S Tb Tb S S K K S S Tb Tb S S K K S S Tb Tb S S K K S S Tb Tb S S K K S S Tb Tb S S K K S S Tb Tb S S K K S S Tb Tb S S K K S S Tb Tb S S K O O Hf Hf O O O O Hf Hf O O O O Hf Hf O O O O Hf Hf O O O O Hf Hf O O O O Hf Hf O O O O Hf Hf O O O O Hf Hf O O O O Hf Hf O O O O Hf Hf O O O O Hf Hf O O O O Hf Hf O O O O Hf Hf O O O O Hf Hf O O O O Hf Hf O O O O Hf Hf O O O O Hf Hf O O O O Hf Hf O O O O Hf Hf O O O O Hf Hf O O O O Hf Hf O O O O Hf Hf O O O O Hf Hf O O O O Hf Hf O O O O Hf Hf O O O O Hf Hf O O O O Hf Hf O O O O Hf Hf O O", "substrate_atoms": 72, "positions_from_the_learned_potential_A": [[-0.03, -7.01, 6.85], [-2.01, -8.15, 8.72], [2.01, -8.17, 8.68], [2.03, -5.82, 10.15], [-0.02, -9.34, 10.2], [0.02, -6.98, 11.66], [4.02, -7.0, 11.67], [2.02, -8.16, 13.79], [-2.02, -8.16, 13.79], [0.0, -9.33, 15.94], [2.02, -5.83, 15.94], [-2.02, -10.49, 17.43], [0.0, -6.99, 17.43], [2.02, -8.16, 18.92], [-2.02, -8.16, 18.92], [2.02, -5.83, 21.07], [0.0, -9.33, 21.07], [-0.03, -7.0, 23.12], [-2.01, -10.47, 23.12], [-2.06, -8.18, 24.7], [2.03, -8.15, 24.63], [1.98, -5.85, 26.11], [0.02, -9.33, 26.1], [-0.19, -7.14, 28.14], [-2.05, -3.51, 6.85], [-4.03, -4.66, 8.72], [-0.01, -4.67, 8.68], [0.02, -2.32, 10.15], [-2.04, -5.84, 10.2], [-2.0, -3.49, 11.66], [2.0, -3.51, 11.67], [0.0, -4.66, 13.79], [-4.04, -4.66, 13.79], [-2.02, -5.83, 15.94], [0.0, -2.33, 15.94], [-4.04, -6.99, 17.43], [-2.02, -3.5, 17.43], [-0.0, -4.66, 18.92], [-4.04, -4.66, 18.92], [0.0, -2.33, 21.07], [-2.02, -5.83, 21.07], [-2.04, -3.51, 23.12], [-4.02, -6.99, 23.13], [-4.06, -4.66, 24.7], [0.02, -4.66, 24.64], [-0.01, -2.33, 26.05], [-2.02, -5.82, 26.1], [-1.96, -3.48, 28.04], [1.99, -10.51, 6.85], [0.01, -11.65, 8.72], [4.03, -11.66, 8.68], [4.05, -9.32, 10.15], [2.0, -12.84, 10.2], [2.03, -10.48, 11.66], [6.04, -10.5, 11.67], [4.04, -11.66, 13.79], [0.0, -11.66, 13.79], [2.02, -12.82, 15.94], [4.04, -9.33, 15.94], [0.0, -13.99, 17.43], [2.02, -10.49, 17.43], [4.04, -11.66, 18.92], [-0.0, -11.66, 18.92], [4.04, -9.33, 21.07], [2.02, -12.82, 21.07], [2.0, -10.5, 23.11], [-6.03, -3.48, 23.12], [-0.0, -11.67, 24.69], [4.05, -11.65, 24.62], [4.04, -9.33, 26.02], [2.04, -12.78, 26.13], [2.16, -10.29, 28.13], [2.46, -9.0, 50.75], [-0.69, -10.95, 50.59], [0.37, -9.11, 49.85], [0.37, -12.62, 49.84], [1.46, -10.73, 49.18], [4.34, -9.25, 48.96], [0.44, -12.49, 47.74], [0.26, -9.3, 47.5], [4.38, -9.18, 46.91], [1.37, -10.89, 46.79], [2.45, -9.02, 46.22], [-0.76, -11.09, 45.93], [1.43, -10.79, 44.69], [4.25, -9.4, 44.38], [-0.72, -11.01, 43.87], [2.34, -9.2, 43.67], [0.4, -12.57, 43.17], [0.19, -9.43, 42.85], [2.41, -9.09, 41.62], [-0.83, -11.2, 41.31], [0.26, -9.31, 40.8], [0.29, -12.75, 40.6], [1.38, -10.87, 40.09], [1.17, -7.73, 39.78], [0.36, -12.64, 38.54], [0.15, -9.5, 38.23], [4.27, -9.36, 37.72], [1.27, -11.05, 37.52], [2.36, -9.17, 37.02], [-0.88, -11.28, 36.7], [1.31, -10.99, 35.44], [1.14, -7.78, 35.13], [-0.83, -11.17, 34.65], [2.23, -9.4, 34.48], [0.27, -12.74, 33.82], [0.1, -9.6, 33.64], [2.27, -9.35, 32.42], [-0.9, -11.3, 32.06], [0.18, -9.47, 31.54], [0.17, -12.95, 31.54], [1.28, -11.11, 30.7], [1.2, -7.96, 30.5], [5.49, -10.75, 50.75], [-3.72, -2.21, 50.59], [3.4, -10.86, 49.85], [-2.66, -3.88, 49.84], [-1.57, -1.99, 49.18], [-4.75, -4.0, 48.96], [-2.58, -3.75, 47.74], [3.29, -11.05, 47.5], [-4.71, -3.93, 46.91], [-1.66, -2.15, 46.79], [5.48, -10.77, 46.22], [-3.79, -2.35, 45.93], [-1.6, -2.04, 44.69], [-4.84, -4.15, 44.38], [-3.75, -2.27, 43.87], [-0.69, -0.46, 43.67], [-2.63, -3.83, 43.17], [3.22, -11.18, 42.85], [5.44, -10.84, 41.62], [-3.86, -2.45, 41.31], [3.29, -11.06, 40.8], [-2.74, -4.01, 40.6], [-1.65, -2.13, 40.09], [4.2, -9.48, 39.78], [-2.67, -3.89, 38.54], [3.18, -11.25, 38.23], [-4.82, -4.12, 37.72], [-1.76, -2.31, 37.52], [-0.67, -0.43, 37.02], [-3.91, -2.54, 36.7], [-1.71, -2.25, 35.44], [4.16, -9.53, 35.15], [-3.87, -2.42, 34.64], [-0.8, -0.65, 34.49], [-2.76, -4.0, 33.84], [3.15, -11.32, 33.67], [-0.76, -0.59, 32.41], [-3.93, -2.54, 32.18], [3.22, -11.2, 31.58], [-2.88, -4.18, 31.63], [-1.78, -2.38, 30.73], [4.12, -9.61, 30.59], [-3.59, -5.51, 50.75], [-0.69, -3.96, 50.59], [0.37, -2.11, 49.85], [0.37, -5.63, 49.84], [1.46, -3.73, 49.18], [-1.72, -5.75, 48.96], [0.44, -5.5, 47.74], [0.26, -2.31, 47.5], [-1.68, -5.68, 46.91], [1.37, -3.9, 46.79], [-3.61, -5.52, 46.22], [-0.76, -4.1, 45.93], [1.43, -3.79, 44.69], [-1.81, -5.9, 44.38], [-0.72, -4.02, 43.87], [-3.72, -5.71, 43.67], [0.4, -5.58, 43.17], [0.19, -2.43, 42.85], [-3.65, -5.59, 41.62], [-0.83, -4.2, 41.31], [0.26, -2.32, 40.8], [0.29, -5.76, 40.6], [1.38, -3.88, 40.09], [-4.89, -4.23, 39.78], [0.36, -5.64, 38.54], [0.15, -2.5, 38.23], [-1.79, -5.87, 37.72], [1.27, -4.06, 37.52], [-3.7, -5.68, 37.02], [-0.88, -4.28, 36.7], [1.32, -4.0, 35.44], [-4.92, -4.28, 35.15], [-0.82, -4.17, 34.63], [-3.84, -5.9, 34.49], [0.31, -5.75, 33.82], [0.13, -2.56, 33.66], [-3.76, -5.86, 32.42], [-0.91, -4.27, 32.22], [0.2, -2.43, 31.57], [0.14, -5.87, 31.62], [1.22, -4.08, 30.76], [-4.9, -4.31, 30.64], [-0.57, -7.26, 50.75], [2.34, -5.71, 50.59], [-2.66, -7.36, 49.85], [3.4, -7.37, 49.84], [-1.57, -8.98, 49.18], [1.31, -7.5, 48.96], [3.47, -7.25, 47.74], [-2.76, -7.55, 47.5], [1.35, -7.43, 46.91], [-1.66, -9.14, 46.79], [-0.58, -7.27, 46.22], [2.26, -5.84, 45.93], [-1.6, -9.04, 44.69], [1.22, -7.65, 44.38], [2.31, -5.77, 43.87], [-0.69, -7.46, 43.67], [3.43, -7.32, 43.17], [-2.84, -7.68, 42.85], [-0.62, -7.34, 41.62], [2.2, -5.95, 41.31], [-2.77, -7.57, 40.8], [3.32, -7.51, 40.6], [-1.65, -9.12, 40.09], [-1.86, -5.98, 39.78], [3.39, -7.39, 38.54], [-2.88, -7.75, 38.23], [1.24, -7.62, 37.72], [-1.76, -9.31, 37.52], [-0.67, -7.43, 37.02], [2.15, -6.03, 36.7], [-1.72, -9.24, 35.44], [-1.88, -6.04, 35.11], [2.23, -5.94, 34.65], [-0.8, -7.67, 34.45], [3.33, -7.5, 33.82], [-2.9, -7.87, 33.61], [-0.7, -7.6, 32.39], [2.13, -6.08, 32.05], [-2.84, -7.72, 31.53], [3.17, -7.74, 31.49], [-1.76, -9.3, 30.7], [-1.83, -6.05, 30.62]], "relaxed_positions_A": [[-0.03, -7.01, 6.85], [-2.01, -8.15, 8.72], [2.01, -8.17, 8.68], [2.03, -5.82, 10.15], [-0.02, -9.34, 10.2], [0.02, -6.98, 11.66], [4.02, -7.0, 11.67], [2.02, -8.16, 13.79], [-2.02, -8.16, 13.79], [0.0, -9.33, 15.94], [2.02, -5.83, 15.94], [-2.02, -10.49, 17.43], [0.0, -6.99, 17.43], [2.02, -8.16, 18.92], [-2.02, -8.16, 18.92], [2.02, -5.83, 21.07], [0.0, -9.33, 21.07], [-0.03, -7.0, 23.23], [-2.03, -10.48, 23.22], [-2.07, -8.18, 24.73], [2.02, -8.15, 24.7], [1.99, -5.84, 26.24], [-0.02, -9.34, 26.2], [-0.13, -7.06, 28.04], [-2.05, -3.51, 6.85], [-4.03, -4.66, 8.72], [-0.01, -4.67, 8.68], [0.02, -2.32, 10.15], [-2.04, -5.84, 10.2], [-2.0, -3.49, 11.66], [2.0, -3.51, 11.67], [0.0, -4.66, 13.79], [-4.04, -4.66, 13.79], [-2.02, -5.83, 15.94], [0.0, -2.33, 15.94], [-4.04, -6.99, 17.43], [-2.02, -3.5, 17.43], [0.0, -4.66, 18.92], [-4.04, -4.66, 18.92], [0.0, -2.33, 21.07], [-2.02, -5.83, 21.07], [-2.04, -3.5, 23.22], [-4.05, -6.99, 23.22], [-4.07, -4.67, 24.73], [0.0, -4.66, 24.71], [-0.01, -2.32, 26.2], [-2.05, -5.83, 26.19], [-2.0, -3.49, 27.99], [1.99, -10.51, 6.85], [0.01, -11.65, 8.72], [4.03, -11.66, 8.68], [4.05, -9.32, 10.15], [2.0, -12.84, 10.2], [2.03, -10.48, 11.66], [6.04, -10.5, 11.67], [4.04, -11.66, 13.79], [0.0, -11.66, 13.79], [2.02, -12.82, 15.94], [4.04, -9.33, 15.94], [0.0, -13.99, 17.43], [2.02, -10.49, 17.43], [4.04, -11.66, 18.92], [0.0, -11.66, 18.92], [4.04, -9.33, 21.07], [2.02, -12.82, 21.07], [2.0, -10.49, 23.22], [-6.06, -3.49, 23.21], [-0.03, -11.66, 24.72], [4.05, -11.64, 24.7], [4.03, -9.31, 26.18], [2.01, -12.81, 26.22], [2.05, -10.43, 28.02], [2.49, -8.99, 50.72], [-0.66, -10.94, 50.56], [0.4, -9.1, 49.82], [0.4, -12.61, 49.81], [1.49, -10.72, 49.15], [4.36, -9.24, 48.93], [0.47, -12.48, 47.71], [0.29, -9.29, 47.47], [4.4, -9.16, 46.88], [1.39, -10.88, 46.76], [2.47, -9.01, 46.19], [-0.74, -11.08, 45.9], [1.46, -10.78, 44.66], [4.27, -9.39, 44.35], [-0.69, -11.0, 43.84], [2.37, -9.19, 43.64], [0.43, -12.56, 43.14], [0.21, -9.42, 42.82], [2.44, -9.08, 41.59], [-0.8, -11.19, 41.28], [0.29, -9.3, 40.77], [0.32, -12.74, 40.57], [1.41, -10.86, 40.06], [1.19, -7.72, 39.75], [0.39, -12.63, 38.51], [0.18, -9.49, 38.2], [4.3, -9.35, 37.69], [1.3, -11.04, 37.49], [2.39, -9.16, 36.99], [-0.85, -11.27, 36.67], [1.36, -10.97, 35.44], [1.11, -7.8, 35.13], [-0.79, -11.17, 34.6], [2.28, -9.36, 34.41], [0.3, -12.74, 33.81], [0.17, -9.64, 33.59], [2.36, -9.23, 32.35], [-1.0, -11.33, 32.09], [0.16, -9.46, 31.51], [0.17, -12.92, 31.48], [1.25, -11.1, 30.76], [1.14, -7.9, 30.46], [5.52, -10.74, 50.72], [-3.69, -2.2, 50.56], [3.43, -10.84, 49.82], [-2.63, -3.87, 49.81], [-1.54, -1.97, 49.15], [-4.72, -3.99, 48.93], [-2.56, -3.74, 47.71], [3.32, -11.04, 47.47], [-4.68, -3.92, 46.88], [-1.64, -2.14, 46.76], [5.5, -10.76, 46.19], [-3.77, -2.34, 45.9], [-1.57, -2.03, 44.66], [-4.81, -4.14, 44.35], [-3.72, -2.26, 43.84], [-0.66, -0.45, 43.64], [-2.6, -3.82, 43.14], [3.24, -11.17, 42.82], [5.47, -10.83, 41.59], [-3.83, -2.44, 41.28], [3.32, -11.05, 40.77], [-2.71, -4.0, 40.57], [-1.62, -2.12, 40.06], [4.22, -9.47, 39.75], [-2.64, -3.88, 38.51], [3.2, -11.24, 38.2], [-4.79, -4.11, 37.69], [-1.73, -2.3, 37.49], [-0.64, -0.42, 36.99], [-3.88, -2.53, 36.67], [-1.69, -2.23, 35.42], [4.2, -9.59, 35.17], [-3.85, -2.39, 34.59], [-0.77, -0.64, 34.44], [-2.74, -3.98, 33.84], [3.14, -11.29, 33.61], [-0.77, -0.55, 32.37], [-3.93, -2.54, 32.15], [3.23, -11.18, 31.54], [-2.86, -4.18, 31.57], [-1.77, -2.38, 30.76], [4.13, -9.61, 30.49], [-3.57, -5.5, 50.72], [-0.66, -3.95, 50.56], [0.4, -2.1, 49.82], [0.4, -5.62, 49.81], [1.49, -3.72, 49.15], [-1.69, -5.74, 48.93], [0.47, -5.49, 47.71], [0.29, -2.3, 47.47], [-1.65, -5.67, 46.88], [1.39, -3.89, 46.76], [-3.58, -5.51, 46.19], [-0.74, -4.09, 45.9], [1.46, -3.78, 44.66], [-1.78, -5.89, 44.35], [-0.69, -4.01, 43.84], [-3.69, -5.7, 43.64], [0.43, -5.56, 43.14], [0.21, -2.42, 42.82], [-3.62, -5.58, 41.59], [-0.8, -4.19, 41.28], [0.29, -2.31, 40.77], [0.32, -5.75, 40.57], [1.41, -3.87, 40.06], [-4.86, -4.22, 39.75], [0.39, -5.63, 38.51], [0.18, -2.49, 38.2], [-1.76, -5.86, 37.69], [1.3, -4.05, 37.49], [-3.67, -5.67, 36.99], [-0.85, -4.27, 36.67], [1.33, -3.96, 35.42], [-4.9, -4.28, 35.13], [-0.79, -4.16, 34.56], [-3.81, -5.89, 34.44], [0.33, -5.75, 33.81], [0.14, -2.55, 33.6], [-3.74, -5.84, 32.39], [-0.9, -4.32, 32.22], [0.22, -2.43, 31.5], [0.21, -5.92, 31.59], [1.26, -4.15, 30.84], [-4.9, -4.32, 30.65], [-0.54, -7.24, 50.72], [2.37, -5.7, 50.56], [-2.63, -7.35, 49.82], [3.43, -7.36, 49.81], [-1.54, -8.97, 49.15], [1.34, -7.49, 48.93], [3.5, -7.24, 47.71], [-2.74, -7.54, 47.47], [1.37, -7.42, 46.88], [-1.64, -9.13, 46.76], [-0.55, -7.26, 46.19], [2.29, -5.83, 45.9], [-1.57, -9.03, 44.66], [1.24, -7.64, 44.35], [2.34, -5.76, 43.84], [-0.66, -7.45, 43.64], [3.46, -7.31, 43.14], [-2.81, -7.67, 42.82], [-0.59, -7.33, 41.59], [2.22, -5.94, 41.28], [-2.74, -7.56, 40.77], [3.35, -7.5, 40.57], [-1.62, -9.11, 40.06], [-1.83, -5.97, 39.75], [3.42, -7.38, 38.51], [-2.85, -7.74, 38.2], [1.27, -7.61, 37.69], [-1.73, -9.3, 37.49], [-0.64, -7.41, 36.99], [2.17, -6.02, 36.67], [-1.67, -9.19, 35.43], [-1.86, -6.03, 35.09], [2.25, -5.95, 34.58], [-0.78, -7.65, 34.44], [3.34, -7.55, 34.11], [-2.91, -7.85, 33.58], [-0.69, -7.63, 32.38], [2.2, -6.24, 32.15], [-2.8, -7.72, 31.48], [3.17, -7.75, 31.1], [-1.77, -9.34, 30.66], [-1.81, -6.09, 30.64]], "largest_force_eV_per_A": 0.071}, "notes_on_the_results": {"warnings": ["KTbS₂'s bare levels, and so the dipole, are those of its partly filled plane, and may be far from a real surface's. So may the line-up, where the crystals hardly bond."]}, "run_times": ["structure search with the learned potential PET-MAD and D3 (240 atoms): 676 s on 16 vCPUs (AMD EPYC).", "r²SCAN+rVV10 potentials and edges of a bulk crystal in our DFT code, 2 runs (4 to 6 atoms): 4 s each on 16 vCPUs (AMD EPYC).", "HSE06 band edges of a bulk crystal in our DFT code (4 atoms): 38 s on 16 vCPUs (Intel Xeon).", "HSE06 band edges of a bulk crystal in our DFT code (6 atoms): 7 s on 16 vCPUs (AMD EPYC).", "r²SCAN+rVV10 relaxation of a slab in our DFT code, 3 runs (72 to 240 atoms): 48 to 1,245 s each on 16 vCPUs (AMD EPYC, Intel Xeon).", "r²SCAN+rVV10 single point of a slab in our DFT code, 3 runs (72 to 240 atoms): 41 to 575 s each on 16 vCPUs (AMD EPYC, Intel Xeon)."]}